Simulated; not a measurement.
{"property": "local vibrational modes of a defect", "host": "zinc-blende InP", "formula": "InP", "defect": "O on a site of P paired with P on a site of In", "symbol": "O_P–P_In", "charge": "+1", "space_group_of_the_host": "F-43m", "series": ["Local modes of O on a site of P paired with another defect, in zinc-blende InP", "Local modes of O_P–P_In in zinc-blende InP, by charge", "Local modes of O_P–P_In(+1) across hosts"], "method": "Every value is calculated by DFT, and not measured, in the plane-wave PAW program VASP 6.6.1, and is in the meta-GGA r²SCAN unless it's under another method's name. The cell has 64 sites, on the lattice of r²SCAN in our DFT code, with a shifted 2×2×2 k-mesh, a cutoff of 500 eV and the PAW files In_d, O_GW_new and P_GW. Its charge has a uniform background, and its forces no correction for that. Each run began with a rough one in PBEsol, from neutral atoms, whose mismatch in charge can set off a BRMIX warning there. The form and spin that it starts from were the lowest at this charge in HSE06, in a search of many sites, shapes and spins in our DFT code, on an earlier build, in which this charge is stable for some Fermi levels. That leaves out states whose carrier spreads into the host's bands. Such a search misses a lower form in about 4% of cases. r²SCAN relaxed that start, and moved each light atom (O#2 and P#1) by ±0.02 Å along three axes. The other force constants began as the perfect supercell's in r²SCAN, with guessed springs for new bonds. Those that a local mode needs were then calculated, by further moves along it, until at least 95% of it lay along calculated moves. That analysis is by our own code. To compare methods, r²SCAN, the screened hybrid HSE06 and the GGAs PBEsol and RPBE were each set to relax the defect in a cell of 64 sites with one k-point, and to move it there along the highest of those modes, up to three (only the highest of a degenerate set), allowing for a small change in their shape. All keep that one lattice. Each method's own would change its values. There is no dispersion term, spin–orbit coupling, temperature or zero-point expansion of the lattice.", "lab_check": "For modes of heavier atoms, r²SCAN passed a check against 45 measured lines in semiconductors, with none in an oxide. It found no mode for one. Its harmonic values of the rest were 2.0% off on average and 9% at worst, and its changes between defects in one host were 8% off, with the right sign in 269 of the 270 that were over 3%. HSE06 was about 2% off, and PBEsol and RPBE 3 to 4% too low. Over both H and heavier atoms, 45 isotope shifts were 4.6% off. Most of the measured lines were read in abstracts, reviews and tables, and no mode in a gap of the host's bands was among them.", "known_error": "No larger cell was tried in this host. In silicon, a cell of this size with this k-mesh mostly gave wavenumbers up to 3% lower than one of 216 sites, and another structure for H beside Pt or Ag. Harder PAW files at 950 eV changed 115 defects' modes by 0.5% on average and 7% at most. Moving every atom changed three defects' by at most 0.2%. A mode near a band's edge can count as local in one cell and not in another, and one can be missed if it's weakly localised, above all in a gap, or if it lies mostly on a displaced neighbour. Under 1,000 cm⁻¹ HSE06's values, which come from its forces, are now and then rough. ", "definitions": "A local mode here lies outside the perfect crystal's phonon bands (over 1% above their top, or in a gap and 2.5% clear of them), and has at least 30% of its kinetic energy on the light atoms and their neighbours. The defect's other atoms may have modes of their own, which are given apart, and only where they were calculated and lie over 2% above the bands. The point group is that of the atoms within about 3 Å of the defect, to 0.05 Å. Modes that it makes degenerate are given as one, at their mean, since the cell's shape and its k-points can split them, and can lower the point group too. Wavenumbers are harmonic unless they're called anharmonic, and are for each element's commonest isotope. Whether a mode shows in infrared absorption or Raman scattering isn't calculated. A light atom's force constants and own wavenumbers are with every other atom held, along its three principal axes, and aren't lines of a spectrum. Its quartiles are those of the wavenumbers among which its kinetic energy along that axis is shared once all atoms move. Inside the host's bands these are rough, since they rest mostly on the perfect crystal's force constants, and are no sharp lines. A small v is a vacancy.", "notes": ["It may have further local modes, whose calculation didn't settle."], "structure_in_r²SCAN": {"shape": "One P lies on a 4-fold site of In, with 3 P at 2.27 Å. One O lies 0.72 Å from a 4-fold site of P, with 3 In at 2.17 Å. Those two atoms are 3.37 Å apart.", "point_group": "C3v", "atoms_Å": {"P#1": "0.000 0.000 0.000", "O#2": "-1.946 -1.945 1.945", "In#3": "-0.305 -2.948 2.947", "In#4": "-2.948 -2.947 0.303", "In#5": "-2.949 -0.304 2.946", "P#6": "1.342 1.343 1.249", "P#7": "-1.249 1.342 -1.343", "P#8": "1.341 -1.249 -1.343", "In#9": "-0.084 -2.914 -2.835", "In#10": "-2.914 -0.083 -2.834", "In#11": "2.833 -0.083 2.913"}, "largest_force_left_eV/Å": 0.006}, "electrons_in_r²SCAN": {"net_spin_μB": 0, "least_gap_within_one_spin_at_the_k_point_eV": 1.34, "energies_of_other_net_spins_above_it_unrelaxed_with_64_sites_and_one_k_point_eV": {"2 μB": 1.66}}, "top_of_the_host's_phonon_bands_in_r²SCAN": "341 cm⁻¹, from the force constants of a perfect cell of 216 sites. Those lack the long-range field of the longest longitudinal optical waves, which may lie higher, or in a gap. Without that field a gap among the optical bands can also close, and a mode in it then isn't listed.", "local_modes": [{"r²SCAN_wavenumber_cm⁻¹": 433, "degeneracy": 2, "split_in_this_cell_into_cm⁻¹": [434, 433], "lies": "27% above the host's phonon bands", "shares_of_its_kinetic_energy": {"O#2": 0.93}, "isotopes_in_r²SCAN": [{"change": "¹⁸O in place of ¹⁶O at O#2", "wavenumber_cm⁻¹": 410, "shift_cm⁻¹": -22.9}], "by_method_with_64_sites_and_one_k_point_cm⁻¹": {"r²SCAN": 433, "HSE06": 439, "PBEsol": 421, "RPBE": 414}, "methods'_range_as_%_of_their_mean": 5.9}, {"r²SCAN_wavenumber_cm⁻¹": 383, "degeneracy": 2, "split_in_this_cell_into_cm⁻¹": [383, 383], "lies": "12% above the host's phonon bands", "shares_of_its_kinetic_energy": {"P#1": 0.45, "P#6": 0.18, "P#8": 0.17, "P#7": 0.17}, "by_method_with_64_sites_and_one_k_point_cm⁻¹": {"r²SCAN": 383, "HSE06": 403, "PBEsol": 376, "RPBE": 383}, "methods'_range_as_%_of_their_mean": 6.8}, {"r²SCAN_wavenumber_cm⁻¹": 370, "degeneracy": 1, "lies": "9% above the host's phonon bands", "shares_of_its_kinetic_energy": {"P#1": 0.32, "P#7": 0.23, "P#8": 0.21, "P#6": 0.19}, "moves_for_a_longest_of_1": {"P#1": "-0.55 -0.56 0.62", "P#6": "0.53 0.53 -0.12", "P#7": "0.11 0.59 -0.59", "P#8": "0.57 0.10 -0.56"}, "changes_of_bonds_with_those_moves": {"P#1–P#6": 0.88, "P#1–P#8": 1.0, "P#1–P#7": 1.04}, "direction_of_P#1's_move": "3° from a ⟨111⟩ direction", "by_method_with_64_sites_and_one_k_point_cm⁻¹": {"r²SCAN": 373, "HSE06": 384, "PBEsol": 366, "RPBE": 373}, "methods'_range_as_%_of_their_mean": 4.8}, {"r²SCAN_wavenumber_cm⁻¹": 268, "degeneracy": 1, "lies": "in the gap between the host's phonon bands, from 179 to 295 cm⁻¹", "motion": "It's mostly a motion of other atoms, with under a tenth of its kinetic energy on O#2 and P#1.", "shares_of_its_kinetic_energy": {"P#8": 0.3, "P#6": 0.28, "P#7": 0.28}, "moves_for_a_longest_of_1": {"P#6": "0.67 -0.69 0.06", "P#7": "-0.03 0.67 0.69", "P#8": "-0.68 0.05 -0.73", "In#9": "0.07 0.04 0.06", "In#10": "-0.04 -0.06 -0.05", "In#11": "-0.05 0.07 -0.05"}}, {"r²SCAN_wavenumber_cm⁻¹": 221, "degeneracy": 1, "lies": "in the gap between the host's phonon bands, from 179 to 295 cm⁻¹", "shares_of_its_kinetic_energy": {"O#2": 0.8, "In#3": 0.04, "In#4": 0.04, "P#1": 0.03, "In#5": 0.03}, "moves_for_a_longest_of_1": {"P#1": "-0.09 -0.08 0.08", "O#2": "0.58 0.58 -0.58", "In#3": "0.02 -0.05 0.05", "In#4": "-0.05 -0.05 -0.02", "In#5": "-0.05 0.02 0.05"}, "changes_of_bonds_with_those_moves": {"O#2–In#4": 0.16, "O#2–In#5": 0.16, "O#2–In#3": 0.16}, "direction_of_O#2's_move": "0° from a ⟨111⟩ direction", "isotopes_in_r²SCAN": [{"change": "¹⁸O in place of ¹⁶O at O#2", "wavenumber_cm⁻¹": 211, "shift_cm⁻¹": -9.7}]}, {"r²SCAN_wavenumber_cm⁻¹": 203, "degeneracy": 1, "lies": "in the gap between the host's phonon bands, from 179 to 295 cm⁻¹", "shares_of_its_kinetic_energy": {"P#1": 0.5, "P#6": 0.08, "P#8": 0.07, "P#7": 0.06, "In#4": 0.02, "In#3": 0.02, "In#5": 0.02}, "moves_for_a_longest_of_1": {"P#1": "0.61 0.57 -0.55", "O#2": "0.15 0.14 -0.15", "In#3": "0.07 -0.06 0.06", "In#4": "-0.06 -0.06 -0.07", "In#5": "-0.06 0.06 0.06", "P#6": "0.28 0.27 -0.05", "P#7": "0.08 0.24 -0.25", "P#8": "0.27 0.07 -0.27"}, "changes_of_bonds_with_those_moves": {"O#2–In#4": 0.13, "O#2–In#5": 0.13, "O#2–In#3": 0.13}, "direction_of_P#1's_move": "2° from a ⟨111⟩ direction"}, {"r²SCAN_wavenumber_cm⁻¹": 186, "degeneracy": 2, "split_in_this_cell_into_cm⁻¹": [186, 185], "lies": "in the gap between the host's phonon bands, from 179 to 295 cm⁻¹", "shares_of_its_kinetic_energy": {"P#1": 0.25, "P#7": 0.09, "P#6": 0.09, "P#8": 0.08, "In#9": 0.04, "In#10": 0.04, "In#11": 0.04}}], "light_atoms_in_r²SCAN": [{"atom": "O#2", "neighbours_Å": {"In#4": 2.169, "In#5": 2.169, "In#3": 2.169}, "principal_axes": [{"axis": "0.22 -0.79 -0.57", "force_constant_eV/Å²": 10.4, "own_wavenumber_cm⁻¹": 421, "quartiles_cm⁻¹": [430, 430, 430]}, {"axis": "0.79 -0.21 0.58", "force_constant_eV/Å²": 10.4, "own_wavenumber_cm⁻¹": 420, "quartiles_cm⁻¹": [430, 430, 430]}, {"axis": "-0.58 -0.58 0.58", "force_constant_eV/Å²": 2.71, "own_wavenumber_cm⁻¹": 215, "quartiles_cm⁻¹": [220, 220, 220]}]}, {"atom": "P#1", "neighbours_Å": {"P#6": 2.272, "P#8": 2.272, "P#7": 2.273}, "principal_axes": [{"axis": "0.18 0.60 0.78", "force_constant_eV/Å²": 9.68, "own_wavenumber_cm⁻¹": 292, "quartiles_cm⁻¹": [180, 280, 380]}, {"axis": "0.81 -0.54 0.24", "force_constant_eV/Å²": 9.64, "own_wavenumber_cm⁻¹": 291, "quartiles_cm⁻¹": [180, 280, 380]}, {"axis": "0.57 0.58 -0.58", "force_constant_eV/Å²": 8.07, "own_wavenumber_cm⁻¹": 266, "quartiles_cm⁻¹": [200, 200, 370]}]}], "bonds_by_method_with_64_sites_and_one_k_point_Å": {"mean from O#2 to In#4, In#5 and In#3": {"r²SCAN": 2.169, "HSE06": 2.167, "PBEsol": 2.173, "RPBE": 2.188}, "mean from P#1 to P#6, P#8 and P#7": {"r²SCAN": 2.272, "HSE06": 2.268, "PBEsol": 2.277, "RPBE": 2.274}}, "host_crystal": {"primitive_cell_Å": ["2.9534 -2.9534 0.0000", "-2.9534 0.0000 -2.9533", "2.9534 2.9534 0.0000"], "supercell_matrices": {"64 sites": [[-2, -4, -2], [-2, 0, 2], [-2, 0, -2]]}}, "run_times": ["r²SCAN relaxation, force constants and local modes, in VASP, in the small cell, on a 2×2×2 k-mesh (64 atoms): 17,447 s on 32 vCPUs (AMD EPYC).", "r²SCAN relaxation and displacements, in VASP, in the small cell (64 atoms): 1,370 s on 16 vCPUs (Intel Xeon).", "HSE06 relaxation and displacements, in VASP, in the small cell (64 atoms): 2,760 s on 32 vCPUs (Intel Xeon).", "PBEsol relaxation and displacements, in VASP, in the small cell (64 atoms): 546 s on 16 vCPUs (Intel Xeon).", "RPBE relaxation and displacements, in VASP, in the small cell (64 atoms): 714 s on 16 vCPUs (Intel Xeon).", "r²SCAN single point at another spin, in VASP, in the small cell (64 atoms): 390 s on 16 vCPUs (AMD EPYC)."]}